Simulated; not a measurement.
{"series": "Adsorption of NHx on bare β-Ga₂O₃(010)", "what_changes": "the number of H", "about": "These values are gathered from the members' own records, and the series may have further members that aren't given here. A pair of members is compared in the methods that have both. The methods disagree on it if two put it in opposite orders, each by more than any stated margin, and it's otherwise too close to tell if one is within that margin. Signs are counted likewise. A percentage is null where the mean size is within the margin. Agreement between methods doesn't show that they're right.", "quantities": [{"quantity": "adsorption energy, in eV", "methods_and_checks": ["Plane-wave PAW DFT, with one adsorbate in a periodic slab's cell. A learned potential proposed the poses, r²SCAN+rVV10 relaxed the best, and the other functionals took its lowest structure, which they relaxed again on metals and left as it was elsewhere, so another form may be lower in them. Each value is for the lowest structure found in which the adsorbate stays whole, counted from the clean slab and the free adsorbate, and is negative for binding. A member that reacted in every start, or in effect in its lowest structure, is missing. Reactions weren't searched for and no barrier was calculated, so a member with no remark on a lower product may be only metastable too. Members can also differ in their cell, as each one's coverage shows, and unlike surfaces in their slab's thickness and in how fully they're ended."], "members": [{"member": "N", "note": "0.7 per nm²; N bonded to the surface's O at 1.33 Å, with 2 Ga–O bonds of the slab opened; counted from a metastable form of the clean slab; its class is unchecked against measurements", "r²SCAN+rVV10": -2.31, "rev-vdW-DF2": -2.69, "RPBE-D3": -2.49, "HSE06-D3": -2.37, "ωB97M-V": -2.16}, {"member": "NH2", "note": "0.7 per nm²; N bonded to the surface's Ga at 1.98 Å; counted from a metastable form of the clean slab; on a denser k-mesh than usual; this state may have a partly filled band, so its energy may depend more than usual on the coverage; its class is unchecked against measurements; its own record has a doubt", "r²SCAN+rVV10": -3.02, "rev-vdW-DF2": -3.15, "RPBE-D3": -2.91}, {"member": "NH3", "note": "0.7 per nm²; N bonded to the surface's Ga at 2.00 Å, hydrogen-bonded; counted from a metastable form of the clean slab", "r²SCAN+rVV10": -2.01, "rev-vdW-DF2": -1.82, "RPBE-D3": -1.67, "HSE06-D3": -1.96, "ωB97M-V": -1.96}], "agreement": {"margin": 0.05, "all methods": {"on_each_member's_sign": {"agree": 3, "disagree": 0}, "on_each_pair's_order": {"agree": 3, "disagree": 0}}, "rev-vdW-DF2 against r²SCAN+rVV10": {"on_each_member's_sign": {"agree": 3, "disagree": 0}, "on_each_pair's_order": {"agree": 3, "disagree": 0}, "mean_difference": -0.107, "mean_absolute_difference_as_percent_of_the_mean_size": 9.5, "mean_absolute_difference_in_changes_between_members_as_percent_of_their_mean_size": 56.4}, "RPBE-D3 against r²SCAN+rVV10": {"on_each_member's_sign": {"agree": 3, "disagree": 0}, "on_each_pair's_order": {"agree": 3, "disagree": 0}, "mean_difference": 0.09, "mean_absolute_difference_as_percent_of_the_mean_size": 8.6, "mean_absolute_difference_in_changes_between_members_as_percent_of_their_mean_size": 51.5}, "HSE06-D3 against r²SCAN+rVV10": {"on_each_member's_sign": {"agree": 2, "disagree": 0}, "on_each_pair's_order": {"agree": 1, "disagree": 0}, "mean_difference": -0.005, "mean_absolute_difference_as_percent_of_the_mean_size": 2.5, "mean_absolute_difference_in_changes_between_members_as_percent_of_their_mean_size": 36.7}, "ωB97M-V against r²SCAN+rVV10": {"on_each_member's_sign": {"agree": 2, "disagree": 0}, "on_each_pair's_order": {"agree": 1, "disagree": 0}, "mean_difference": 0.1, "mean_absolute_difference_as_percent_of_the_mean_size": 4.6, "mean_absolute_difference_in_changes_between_members_as_percent_of_their_mean_size": 33.3}}}]}